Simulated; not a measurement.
{"reaction": "MoCp2Cl2 + SiF2 → Mo(SiClF2)Cp2Cl", "what": "Insertion in the gas: SiF2 inserts into the Mo–Cl bond.", "abbreviations": {"Cp": "cyclopentadienyl, C5H5"}, "about": "One reaction of two uncharged molecules in the gas. The first is a precursor for atomic layer or chemical vapour deposition, a fragment of one or the product of its earlier exchanges, and the other a co-reactant, etchant, by-product or radical that it may meet. Such reactions run where doses overlap, and are only analogues of those on a surface. The reaction was listed by rule, so the same pair may react faster in another way, and its molecules may never have been made. Each is taken as a monomer, though some, such as BH3 and many of Al's, dimerise. Formulas show which atoms are joined, and no multiple bonds.", "method": {"program": "PySCF 2.15.1, in Gaussian basis sets with density fitting. Elements beyond Kr have scalar-relativistic core potentials, and lighter ones no relativity.", "search": "The learned potential OrbMol-v2 searched each molecule's shapes, conformers and spins. It sought the path from random guesses with the bonds half made, and by drawing the free molecules together, and followed each saddle down on both sides. Isomers of one complex are taken to interconvert freely.", "structures": "The lowest few forms of each molecule and the lowest path's saddles were relaxed in ωB97X-D3(BJ), in def2-TZVP with def2-SVP on C and H. So were that path's intermediates, and the reactants' complex and the deepest one where the potential binds them by over 34 kJ/mol, in one whole spin. That functional also gave the harmonic vibrations (by finite differences), the dipoles, the Mayer bond orders and the Hirshfeld charges, whose free atoms are spherical, spin-restricted Hartree–Fock ones.", "energies": "Single points on those structures in def2-TZVPD, with no counterpoise correction. ωB97M-V is the main method, and each molecule has the spin that is lowest in it. Open shells are unrestricted, and so is a singlet saddle, pair's complex or molecule with a partly filled d shell, where ωB97X-D3(BJ) finds that lower. Those states were tested for stability only in that functional, from which the others start. The d⁰ molecules of Cr, Ru and Os were tested too, unless a doubt says otherwise, but are taken as open shells only where all four functionals prefer that by 8 kJ/mol or more, since exact exchange favours it. Other singlet molecules are restricted and untested. r²SCAN has no exact exchange, and usually puts barriers too low. Spin–orbit coupling is left out, but for the levels of free O, OH and halogen atoms, which are from separate first-order PBE0 runs in our DFT code.", "thermal_terms": "Ideal gases at 1 bar, of rigid rotors with unscaled harmonic vibrations, each in one conformer. The entropy of modes under about 100 cm⁻¹ is damped by Grimme's formula. All the methods share these terms.", "rates": "Transition-state theory from the free reactants over each saddle, with Eckart's tunnelling. That is in series with their meeting, as hard spheres 5 Å across, and with the products' parting, by detailed balance with such a meeting (or for a single product, with its falling apart at kT/h). They're forward rates, in the limit of high pressure, with any complex in a steady state. An error of 10 kJ/mol changes one eightfold at 300 °C. The shared entropies' error can be tenfold too, and isn't in the spread."}, "known_errors": ["Against measurements on small molecules, ωB97M-V missed three of our five marks. Its reaction enthalpies are off by 7 kJ/mol on average (8%) in 27 cases with no transition metal, which passed, and by 20 (24%) in 14 with one, which missed. Its 16 rates of abstraction are off threefold on average, which passed. Its 12 other rates are off twentyfold, and their changes between like cases by 106%, which missed. The worst are its only two of transition metals: Ti(NMe2)4 with NH3 is ten million times too slow, for no known reason, and Fe(CO)4 with H2, which changes spin, 20,000 times too fast. Its 20 activation energies are off by 7 kJ/mol (42%), which missed. In that order CCSD(T), which lacks that Ti case, is off by 6%, 16%, elevenfold, eightfold and 21%. Four more cases have no calculated rate. Nearly all the rates are of silanes and germanes, and none is of Mo, W, Ru, Rh or Ir, nor of an exchange between centres, a silylation, an addition to an oxo or a transfer of O.", "In 47 random cases with a rate, most of them small, a separate search from other random starts gave one over ten times higher in 1 (2%), by 300,000 times, and over ten times lower in 2.", "DFT refines only the potential's lowest saddle for a stage, unless that fails. "], "molecules": {"MoCp2Cl2": {"spin": "singlet", "reacting_bonds": ["Mo–Cl 2.44 Å, order 0.91"], "charges_e": ["Mo +0.50"], "dipole_D": 7.45, "symmetry_number": 1}, "SiF2": {"spin": "singlet", "dipole_D": 1.09, "symmetry_number": 2}, "Mo(SiClF2)Cp2Cl": {"spin": "singlet", "reacting_bonds": ["Mo–Si 2.46 Å, order 0.86", "Si–Cl 2.09 Å, order 1.08"], "charges_e": ["Mo +0.39", "Si +0.29"], "dipole_D": 7.47, "symmetry_number": 1}}, "the_parted_bond_in_the_product": "Mo–Cl 3.76 Å, order 0.04", "reaction_enthalpy_at_298_K_kJ_mol": {"ωB97M-V": -247.8, "PW6B95-D3(BJ)": -255.7, "PBE0-D3(BJ)": -270.2, "r²SCAN-D4": -267.5, "range": "22.4 kJ/mol, 9% of their mean size", "signs": "agree"}, "of_which_zero_point_kJ_mol": 9.1, "reaction_entropy_at_298_K_J_mol_K": -199.0, "ωB97M-V_reaction_free_energy_at_1_bar_kJ_mol": {"100 °C": -173.1, "200 °C": -152.6, "300 °C": -132.3, "400 °C": -112.1}, "paths": [{"whole_spin": "singlet", "tries": 208, "path": "The lowest found. A lower one may exist.", "stages": [{"saddle_between": "the reactants' complex and the product, by descents in DFT", "imaginary_mode_cm-1": "495i", "enthalpy_over_the_free_reactants_at_298_K_kJ_mol": {"ωB97M-V": 37.2, "PW6B95-D3(BJ)": 14.8, "PBE0-D3(BJ)": 10.3, "r²SCAN-D4": 3.8, "range": "33.4 kJ/mol, 202% of their mean size", "signs": "agree"}, "of_which_zero_point_kJ_mol": 1.8, "entropy_at_298_K_J_mol_K": -188.6, "parting": ["Mo–Cl 2.93 Å, order 0.36"], "forming": ["Mo–Si 3.21 Å, order 0.45", "Si–Cl 2.19 Å, order 0.85"], "charge_on_the_first_reactants_atoms_e": 0.3, "spin_on_them": -0.25, "structure_Å": "Mo 0.00 0.00 0.00; C -1.25 -1.70 -0.77; H -0.94 -2.73 -0.61; C -2.08 -0.91 0.07; H -2.55 -1.24 0.99; C -2.23 0.39 -0.52; H -2.77 1.23 -0.11; C -1.55 0.37 -1.76; H -1.48 1.20 -2.47; C -0.91 -0.89 -1.90; H -0.25 -1.18 -2.71; C 0.83 -0.75 1.95; H 1.10 -1.80 2.07; C 1.69 0.30 1.50; H 2.72 0.17 1.17; C 0.98 1.52 1.54; H 1.38 2.50 1.25; C -0.35 1.25 1.93; H -1.15 1.98 2.00; C -0.43 -0.15 2.22; H -1.30 -0.66 2.63; Cl 1.80 -1.40 -0.89; Cl 1.61 1.65 -1.81; F -0.48 3.55 -2.54; Si 0.05 3.02 -1.10; F 1.01 4.24 -0.60"}], "lowest_complexes_found": [{"what": "the reactants' complex", "enthalpy_over_the_free_reactants_at_298_K_kJ_mol": {"ωB97M-V": -69.6, "PW6B95-D3(BJ)": -75.8, "PBE0-D3(BJ)": -74.6, "r²SCAN-D4": -74.8, "range": "6.2 kJ/mol, 8% of their mean size", "signs": "agree"}, "entropy_at_298_K_J_mol_K": -179.3, "parting": ["Mo–Cl 2.47 Å, order 0.72"], "forming": ["Mo–Si 4.10 Å, order 0.04", "Si–Cl 2.46 Å, order 0.53"], "charge_on_the_first_reactants_atoms_e": 0.28}]}], "rates": {"°C": [100, 200, 300, 400], "log10_rate_constant_cm3_per_molecule_and_s": {"ωB97M-V": [-21.5, -20.3, -19.5, -18.9], "PW6B95-D3(BJ)": [-18.4, -17.8, -17.5, -17.2], "PBE0-D3(BJ)": [-17.7, -17.4, -17.1, -16.8], "r²SCAN-D4": [-16.8, -16.6, -16.5, -16.3], "range": [4.7, 3.7, 3.0, 2.6]}, "ωB97M-V_log10_chance_per_collision": [-12.0, -10.8, -10.1, -9.5], "ωB97M-V_limited_at_300_°C_by": "a saddle", "ωB97M-V_tunnelling_factor_at_the_highest_saddle": [1.2, 1.1, 1.1, 1.0]}, "doubts": ["A single product has to lose its energy in collisions, so at a reactor's low pressure the rate can be far lower, or the product may fall apart in another way.", "Some of these results are doubtful; see the notes after them."], "notes_on_the_results": {"doubts": ["The singlet saddle mixes spins (⟨S²⟩ is 0.20 in ωB97M-V, for 0), so one determinant describes it poorly, and nothing was projected out."]}, "run_times": ["search over shapes, conformers and spins, with the learned potential OrbMol-v2, 2 runs (3 to 23 atoms): 10 to 329 s each on 4 vCPUs (AMD EPYC).", "ωB97X-D3(BJ) relaxations and vibrations, and single points in four functionals, in PySCF, 2 runs (23 to 26 atoms): 3,498 to 16,777 s each on 16 vCPUs (Intel Xeon).", "ωB97X-D3(BJ) relaxations and vibrations, and single points in four functionals, in PySCF (3 atoms): 40 s on 4 vCPUs (AMD EPYC).", "search over shapes, conformers and spins, with the learned potential OrbMol-v2 (26 atoms): 249 s on 16 vCPUs (AMD EPYC).", "search for a reaction's path, with the learned potential OrbMol-v2, 2 runs (26 atoms): 1,432 to 2,269 s each on 16 vCPUs (AMD EPYC).", "ωB97X-D3(BJ) saddle search and vibrations, and single points in four functionals, in PySCF (26 atoms): 12,475 s on 16 vCPUs (AMD EPYC).", "ωB97X-D3(BJ) relaxation of a complex, its vibrations, and single points in four functionals, in PySCF (26 atoms): 6,847 s on 16 vCPUs (AMD EPYC)."]}